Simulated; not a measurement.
{"series": "Single impacts of He on bare W(100), along the normal, aimed at point 18 of an evenly scattered sequence", "what_changes": "the impact's energy", "about": "These values are gathered from the members' own records, and the series may have further members that aren't given here. A pair of members is compared in the methods that have both. The methods disagree on it if two put it in opposite orders, each by more than any stated margin, and it's otherwise too close to tell if one is within that margin. Signs are counted likewise. A percentage is null where the mean size is within the margin. Agreement between methods doesn't show that they're right.", "quantities": [{"quantity": "the share of its energy that the projectile takes away, in %", "methods_and_checks": ["Each value is from one trajectory of a neutral atom into a slab at rest, by Born–Oppenheimer dynamics in VASP in the functional that is named. In r²SCAN this method passed our check against measured scattering and trapping of noble gases on Pt and W, which doesn't test damage or sputtering. The periodic cells are small, which can change what leaves and the damage. Such cells were tested against much larger ones with Ar, on a learned potential. Where either cell lost an atom off its top, both lost as many in about 70%. The counts of broken bonds differed by 28% of their mean. Bonds are judged by distance."], "members": [{"member": "8 eV", "note": "In r²SCAN: The He is reflected, and keeps 6.85 eV (85.6% of its energy). Nothing else leaves within 125 fs. No bond is left broken or new.", "r²SCAN": 85.6}, {"member": "15 eV", "note": "In r²SCAN: The He is reflected, and keeps 13.46 eV (89.7% of its energy). Nothing else leaves within 114 fs. No bond is left broken or new.", "r²SCAN": 89.7}, {"member": "25 eV", "note": "In r²SCAN: The He goes right through the slab, and keeps 21.70 eV (86.8% of its energy). Nothing else leaves within 133 fs. No bond is left broken or new. Its own record lists a doubt."}]}, {"quantity": "the projectile's greatest depth beneath the host's highest atom, in Å", "methods_and_checks": ["Each value is from one trajectory of a neutral atom into a slab at rest, by Born–Oppenheimer dynamics in VASP in the functional that is named. In r²SCAN this method passed our check against measured scattering and trapping of noble gases on Pt and W, which doesn't test damage or sputtering."], "members": [{"member": "8 eV", "r²SCAN": 0.34}, {"member": "15 eV", "r²SCAN": 0.84}, {"member": "25 eV", "note": "It goes right through the slab. Its own record lists a doubt."}]}, {"quantity": "the greatest kinetic energy of any of the slab's atoms, in eV", "methods_and_checks": ["Each value is from one trajectory of a neutral atom into a slab at rest, by Born–Oppenheimer dynamics in VASP in the functional that is named. In r²SCAN this method passed our check against measured scattering and trapping of noble gases on Pt and W, which doesn't test damage or sputtering."], "members": [{"member": "8 eV", "r²SCAN": 0.4}, {"member": "15 eV", "r²SCAN": 0.64}, {"member": "25 eV", "note": "Its own record lists a doubt.", "r²SCAN": 0.85}]}, {"quantity": "the potential energy at the step with the greatest force on the projectile, in eV", "methods_and_checks": ["Single points in VASP on structures from one r²SCAN trajectory for each member, counted from the slab at rest and the projectile far away. All the methods share those structures, and what an impact leaves is partly chance, so their agreement doesn't make a jump between members a trend. No such energy has been checked against a measurement."], "members": [{"member": "8 eV", "r²SCAN": 6.41, "r²SCAN+rVV10": 6.34, "PBEsol": 6.0, "RPBE": 6.83}, {"member": "15 eV", "r²SCAN": 11.41, "r²SCAN+rVV10": 11.36, "PBEsol": 10.92, "RPBE": 11.85}, {"member": "25 eV", "note": "Its own record lists a doubt.", "r²SCAN": 16.02, "r²SCAN+rVV10": 15.96, "PBEsol": 15.43, "RPBE": 16.43}], "agreement": {"margin": 0.2, "all methods": {"on_each_member's_sign": {"agree": 3, "disagree": 0}, "on_each_pair's_order": {"agree": 3, "disagree": 0}}, "r²SCAN+rVV10 against r²SCAN": {"on_each_member's_sign": {"agree": 3, "disagree": 0}, "on_each_pair's_order": {"agree": 3, "disagree": 0}, "mean_difference": -0.06, "mean_absolute_difference_as_percent_of_the_mean_size": 0.5, "mean_absolute_difference_in_changes_between_members_as_percent_of_their_mean_size": 0.2}, "PBEsol against r²SCAN": {"on_each_member's_sign": {"agree": 3, "disagree": 0}, "on_each_pair's_order": {"agree": 3, "disagree": 0}, "mean_difference": -0.497, "mean_absolute_difference_as_percent_of_the_mean_size": 4.4, "mean_absolute_difference_in_changes_between_members_as_percent_of_their_mean_size": 1.9}, "RPBE against r²SCAN": {"on_each_member's_sign": {"agree": 3, "disagree": 0}, "on_each_pair's_order": {"agree": 3, "disagree": 0}, "mean_difference": 0.423, "mean_absolute_difference_as_percent_of_the_mean_size": 3.8, "mean_absolute_difference_in_changes_between_members_as_percent_of_their_mean_size": 0.3}}}]}